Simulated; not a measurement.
{"material": "amorphous Si₆₄Y₃₆ oxynitride with 6% N", "family": "silicate, aluminate and oxynitride glasses", "design": {"Al": 0, "Mg": 0, "Sr": 0, "La": 0, "Y": 36, "Sc": 0, "Ta": 0, "Ti": 0, "nitrogen": 6}, "nominal_atomic_percent": {"Si": 23.13, "Y": 13.01, "O": 60.03, "N": 3.83}, "method": "One small cell of this glass, which a learned potential quenched from the melt. r²SCAN in the DFT code relaxed the atoms without spin, in a cell whose volume the potential had set, and HSE06 was run on the result. A gap lies between a cell's highest filled and lowest empty levels at Γ, so tail and defect states count. The formation energy is from the elements' crystals and O₂ and N₂ molecules, with no correction. The quench is many orders of magnitude faster than any real melt's, and the glass has no hydrogen or pores, so a deposited film may be denser or lighter. This composition may crystallise, unmix or lose nitrogen when it is really melted.", "check_against_measurements": "None of these values has been checked against measurements.", "atoms_in_the_cell": {"N": 3, "O": 50, "Si": 19, "Y": 11}, "shows_crystalline_order": false, "formation_energy_ev_per_atom": -3.11, "r2scan_gap_ev": 4.316, "hse06_gap_ev": 5.271, "relaxation": {"converged": true, "steps": 7, "energy_change_ev": -0.102, "largest_force_left_ev_per_angstrom": 0.051}, "structure_from_the_learned_potential": {"cubic_cell_side_angstrom": 10.452, "positions_angstrom": {"N": [[4.102, 7.246, 7.802], [6.456, 6.935, 6.97], [8.006, 1.03, 4.011]], "O": [[0.125, 1.448, 3.377], [2.373, 6.15, 3.531], [5.222, 2.045, 1.53], [8.418, 6.129, 0.527], [1.285, 8.604, 3.938], [0.037, 3.538, 0.142], [3.949, 8.312, 2.527], [0.751, 6.888, 9.898], [2.043, 8.795, 0.746], [7.637, 4.67, 8.13], [6.649, 10.303, 1.805], [5.972, 9.287, 8.344], [4.553, 5.265, 5.666], [0.963, 6.17, 6.544], [6.955, 1.122, 7.371], [10.217, 6.436, 4.299], [6.281, 0.94, 9.854], [9.199, 6.645, 7.682], [4.595, 7.636, 5.051], [10.26, 3.818, 6.94], [2.031, 1.396, 7.955], [4.112, 3.198, 9.9], [6.266, 7.127, 9.706], [2.265, 9.393, 6.622], [2.499, 0.943, 5.297], [1.609, 4.627, 8.55], [9.846, 8.997, 0.493], [9.717, 8.307, 5.925], [4.303, 10.133, 0.54], [7.502, 3.257, 5.708], [2.345, 3.903, 6.031], [9.121, 3.609, 3.756], [6.313, 6.786, 1.786], [6.326, 4.567, 0.109], [0.067, 0.674, 6.331], [0.277, 7.138, 2.023], [2.608, 2.603, 1.342], [0.611, 9.403, 8.68], [4.236, 4.533, 1.958], [7.066, 5.29, 3.768], [8.701, 2.132, 1.562], [8.477, 10.127, 8.934], [8.069, 8.878, 3.495], [4.254, 2.901, 4.523], [4.846, 3.022, 7.024], [2.856, 0.14, 2.685], [5.692, 10.243, 4.3], [8.465, 2.538, 9.301], [10.379, 1.024, 10.192], [8.555, 5.594, 5.739]], "Si": [[7.774, 5.964, 7.22], [6.752, 6.069, 0.397], [9.922, 6.739, 5.967], [1.221, 4.563, 6.999], [7.065, 10.176, 3.386], [5.653, 7.692, 8.347], [5.59, 0.612, 0.87], [9.078, 2.055, 3.161], [4.13, 3.223, 1.093], [0.655, 7.953, 0.646], [6.941, 0.066, 8.612], [8.001, 4.372, 4.667], [1.699, 0.493, 6.679], [9.42, 2.318, 0.132], [3.969, 3.751, 5.883], [4.841, 6.734, 6.344], [1.09, 7.05, 3.493], [3.274, 9.437, 1.615], [9.948, 9.977, 9.63]], "Y": [[4.591, 6.229, 3.161], [1.888, 7.787, 8.046], [8.331, 6.846, 2.693], [6.129, 3.204, 8.937], [5.987, 1.697, 5.379], [9.759, 5.266, 9.452], [1.961, 2.687, 9.632], [9.953, 9.882, 4.54], [2.279, 2.106, 3.453], [3.401, 9.371, 4.554], [9.019, 2.116, 7.107]]}}, "structure_relaxed_by_dft": {"cubic_cell_side_angstrom": 10.452, "positions_angstrom": {"N": [[4.096, 7.259, 7.776], [6.454, 6.878, 6.98], [7.976, 1.058, 3.982]], "O": [[0.116, 1.466, 3.346], [2.361, 6.099, 3.526], [5.224, 2.016, 1.538], [8.417, 6.135, 0.506], [1.297, 8.579, 3.936], [0.039, 3.512, 0.081], [3.925, 8.301, 2.531], [0.767, 6.914, 9.903], [2.022, 8.812, 0.767], [7.708, 4.68, 8.172], [6.636, 10.268, 1.801], [5.96, 9.28, 8.283], [4.56, 5.251, 5.657], [0.969, 6.177, 6.544], [6.964, 1.107, 7.371], [10.208, 6.444, 4.295], [6.247, 0.914, 9.847], [9.216, 6.67, 7.676], [4.616, 7.624, 5.027], [10.302, 3.828, 7.027], [2.002, 1.428, 7.931], [4.142, 3.196, 9.908], [6.264, 7.148, 9.701], [2.231, 9.407, 6.638], [2.447, 0.936, 5.277], [1.686, 4.682, 8.568], [9.821, 8.977, 0.536], [9.748, 8.323, 5.927], [4.281, 10.12, 0.544], [7.482, 3.29, 5.718], [2.357, 3.902, 6.05], [9.114, 3.616, 3.755], [6.325, 6.779, 1.777], [6.325, 4.592, 0.074], [0.036, 0.692, 6.32], [0.285, 7.118, 2.024], [2.632, 2.61, 1.344], [0.58, 9.4, 8.713], [4.306, 4.512, 1.963], [7.086, 5.323, 3.773], [8.695, 2.17, 1.549], [8.444, 10.086, 8.971], [8.057, 8.889, 3.519], [4.241, 2.884, 4.535], [4.851, 3.022, 7.031], [2.857, 0.14, 2.701], [5.679, 10.252, 4.301], [8.435, 2.492, 9.296], [10.351, 0.996, 10.206], [8.591, 5.576, 5.762]], "Si": [[7.804, 5.954, 7.238], [6.755, 6.082, 0.377], [9.92, 6.751, 5.971], [1.262, 4.583, 7.028], [7.049, 10.183, 3.388], [5.652, 7.675, 8.328], [5.576, 0.59, 0.872], [9.069, 2.069, 3.144], [4.154, 3.211, 1.098], [0.646, 7.956, 0.664], [6.927, 0.053, 8.612], [8.006, 4.39, 4.665], [1.671, 0.508, 6.669], [9.417, 2.304, 0.113], [3.978, 3.745, 5.885], [4.846, 6.724, 6.326], [1.097, 7.024, 3.494], [3.26, 9.438, 1.629], [9.916, 9.948, 9.665]], "Y": [[4.583, 6.232, 3.153], [1.868, 7.803, 8.052], [8.335, 6.868, 2.659], [6.146, 3.219, 8.939], [5.981, 1.7, 5.379], [9.785, 5.278, 9.438], [2.002, 2.699, 9.621], [9.973, 9.881, 4.524], [2.259, 2.104, 3.436], [3.394, 9.369, 4.564], [9.022, 2.153, 7.105]]}}, "run_times": ["a learned potential's quench at 7 K/ps in LAMMPS, 4 melts to a run, 4 runs (399 to 401 atoms): 3,292 to 4,205 s each on 4 vCPUs (AMD EPYC).", "a learned potential's quench of 6 small cells in LAMMPS (83 atoms): 207 s on 4 vCPUs (AMD EPYC).", "r²SCAN relaxation, 6 runs (80 to 83 atoms): 30 to 98 s each on 16 vCPUs (Intel Xeon).", "r²SCAN single point, 6 runs (80 to 83 atoms): 6 to 21 s each on 16 vCPUs (AMD EPYC, Intel Xeon).", "HSE06 single point, 6 runs (80 to 83 atoms): 16 to 33 s each on 16 vCPUs (Intel Xeon)."]}